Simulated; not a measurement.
{"series": "Diffusion of Ir along the Σ11 (113)[1-10] symmetric tilt boundary of metals", "what_changes": "the host", "about": "These values are gathered from the members' own records, and the series may have further members that aren't given here. A pair of members is compared in the methods that have both. The methods disagree on it if two put it in opposite orders, each by more than any stated margin, and it's otherwise too close to tell if one is within that margin. Signs are counted likewise. A percentage is null where the mean size is within the margin. Agreement between methods doesn't show that they're right.", "quantities": [{"quantity": "activation energy in the easiest direction, in eV", "methods_and_checks": ["r²SCAN forms and saddles in the DFT code, from a learned potential's search, with the other methods as single points on those structures, scaled to their own lattices. They're at 0 K, with one defect in a small periodic cell. Each activation energy counts from the lowest state in its own cell, so a boundary that binds the mover can have a higher one than the crystal and still carry more. H, B, C, N and O were made to travel only as interstitials. This sort missed its lab check, of activation energies in metals. Differences between guests in one metal were off by 0.41 eV, or 148% of their measured size. Differences between metals' self-diffusion were off by 0.50 eV, or 54% of their measured size. Most guests' measurements are of the triple product, which includes segregation, and were compared with the route's top over the guest in the perfect crystal. The median of three of our higher-energy boundaries stood for a polycrystal. Each was taken in its easiest direction, though a real polycrystal needs the harder ones too."], "members": [{"member": "Cu (fcc)", "r²SCAN": 1.72, "PBEsol": 1.81, "RPBE": 1.53}, {"member": "Rh (fcc)", "r²SCAN": 2.58, "PBEsol": 2.82, "RPBE": 2.39}], "agreement": {"margin": 0.05, "all methods": {"on_each_member's_sign": {"agree": 2, "disagree": 0}, "on_each_pair's_order": {"agree": 1, "disagree": 0}}, "PBEsol against r²SCAN": {"on_each_member's_sign": {"agree": 2, "disagree": 0}, "on_each_pair's_order": {"agree": 1, "disagree": 0}, "mean_difference": 0.165, "mean_absolute_difference_as_percent_of_the_mean_size": 7.7, "mean_absolute_difference_in_changes_between_members_as_percent_of_their_mean_size": 17.4}, "RPBE against r²SCAN": {"on_each_member's_sign": {"agree": 2, "disagree": 0}, "on_each_pair's_order": {"agree": 1, "disagree": 0}, "mean_difference": -0.19, "mean_absolute_difference_as_percent_of_the_mean_size": 8.8, "mean_absolute_difference_in_changes_between_members_as_percent_of_their_mean_size": 0.0}}}, {"quantity": "segregation energy of the lowest state, in eV (negative where it's bound)", "methods_and_checks": ["r²SCAN forms and saddles in the DFT code, from a learned potential's search, with the other methods as single points on those structures, scaled to their own lattices. They're at 0 K, with one defect in a small periodic cell. Each activation energy counts from the lowest state in its own cell, so a boundary that binds the mover can have a higher one than the crystal and still carry more. H, B, C, N and O were made to travel only as interstitials. This sort missed its lab check, of activation energies in metals. Differences between guests in one metal were off by 0.41 eV, or 148% of their measured size. Differences between metals' self-diffusion were off by 0.50 eV, or 54% of their measured size. Most guests' measurements are of the triple product, which includes segregation, and were compared with the route's top over the guest in the perfect crystal. The median of three of our higher-energy boundaries stood for a polycrystal. Each was taken in its easiest direction, though a real polycrystal needs the harder ones too."], "members": [{"member": "Cu (fcc)", "r²SCAN": -0.04, "PBEsol": -0.04, "RPBE": 0.01}, {"member": "Rh (fcc)", "r²SCAN": -0.01, "PBEsol": -0.01, "RPBE": -0.01}], "agreement": {"margin": 0.05, "all methods": {"on_each_member's_sign": {"agree": 0, "disagree": 0, "too_close_to_tell": 2}, "on_each_pair's_order": {"agree": 0, "disagree": 0, "too_close_to_tell": 1}}, "PBEsol against r²SCAN": {"on_each_member's_sign": {"agree": 0, "disagree": 0, "too_close_to_tell": 2}, "on_each_pair's_order": {"agree": 0, "disagree": 0, "too_close_to_tell": 1}, "mean_difference": 0.0, "mean_absolute_difference_as_percent_of_the_mean_size": null, "mean_absolute_difference_in_changes_between_members_as_percent_of_their_mean_size": null}, "RPBE against r²SCAN": {"on_each_member's_sign": {"agree": 0, "disagree": 0, "too_close_to_tell": 2}, "on_each_pair's_order": {"agree": 0, "disagree": 0, "too_close_to_tell": 1}, "mean_difference": 0.025, "mean_absolute_difference_as_percent_of_the_mean_size": null, "mean_absolute_difference_in_changes_between_members_as_percent_of_their_mean_size": null}}}, {"quantity": "activation energy in the easiest direction less the perfect crystal's, in eV", "methods_and_checks": ["r²SCAN forms and saddles in the DFT code, from a learned potential's search, with the other methods as single points on those structures, scaled to their own lattices. They're at 0 K, with one defect in a small periodic cell. Each activation energy counts from the lowest state in its own cell, so a boundary that binds the mover can have a higher one than the crystal and still carry more. H, B, C, N and O were made to travel only as interstitials. This sort missed its lab check, of activation energies in metals. Differences between guests in one metal were off by 0.41 eV, or 148% of their measured size. Differences between metals' self-diffusion were off by 0.50 eV, or 54% of their measured size. Most guests' measurements are of the triple product, which includes segregation, and were compared with the route's top over the guest in the perfect crystal. The median of three of our higher-energy boundaries stood for a polycrystal. Each was taken in its easiest direction, though a real polycrystal needs the harder ones too."], "members": [{"member": "Cu (fcc)", "r²SCAN": -0.91, "PBEsol": -0.91, "RPBE": -0.83}, {"member": "Rh (fcc)", "r²SCAN": -1.49, "PBEsol": -1.62, "RPBE": -1.39}], "agreement": {"margin": 0.05, "all methods": {"on_each_member's_sign": {"agree": 2, "disagree": 0}, "on_each_pair's_order": {"agree": 1, "disagree": 0}}, "PBEsol against r²SCAN": {"on_each_member's_sign": {"agree": 2, "disagree": 0}, "on_each_pair's_order": {"agree": 1, "disagree": 0}, "mean_difference": -0.065, "mean_absolute_difference_as_percent_of_the_mean_size": 5.4, "mean_absolute_difference_in_changes_between_members_as_percent_of_their_mean_size": 22.4}, "RPBE against r²SCAN": {"on_each_member's_sign": {"agree": 2, "disagree": 0}, "on_each_pair's_order": {"agree": 1, "disagree": 0}, "mean_difference": 0.09, "mean_absolute_difference_as_percent_of_the_mean_size": 7.5, "mean_absolute_difference_in_changes_between_members_as_percent_of_their_mean_size": 3.4}}}, {"quantity": "activation energy of that mover's dilute flux in the easiest direction less the perfect crystal's, in eV (with the segregation energy counted)", "methods_and_checks": ["r²SCAN forms and saddles in the DFT code, from a learned potential's search, with the other methods as single points on those structures, scaled to their own lattices. They're at 0 K, with one defect in a small periodic cell. Each activation energy counts from the lowest state in its own cell, so a boundary that binds the mover can have a higher one than the crystal and still carry more. H, B, C, N and O were made to travel only as interstitials. This sort missed its lab check, of activation energies in metals. Differences between guests in one metal were off by 0.41 eV, or 148% of their measured size. Differences between metals' self-diffusion were off by 0.50 eV, or 54% of their measured size. Most guests' measurements are of the triple product, which includes segregation, and were compared with the route's top over the guest in the perfect crystal. The median of three of our higher-energy boundaries stood for a polycrystal. Each was taken in its easiest direction, though a real polycrystal needs the harder ones too."], "members": [{"member": "Cu (fcc)", "r²SCAN": -0.96, "PBEsol": -0.95, "RPBE": -0.82}, {"member": "Rh (fcc)", "r²SCAN": -1.5, "PBEsol": -1.63, "RPBE": -1.4}], "agreement": {"margin": 0.05, "all methods": {"on_each_member's_sign": {"agree": 2, "disagree": 0}, "on_each_pair's_order": {"agree": 1, "disagree": 0}}, "PBEsol against r²SCAN": {"on_each_member's_sign": {"agree": 2, "disagree": 0}, "on_each_pair's_order": {"agree": 1, "disagree": 0}, "mean_difference": -0.06, "mean_absolute_difference_as_percent_of_the_mean_size": 5.7, "mean_absolute_difference_in_changes_between_members_as_percent_of_their_mean_size": 25.9}, "RPBE against r²SCAN": {"on_each_member's_sign": {"agree": 2, "disagree": 0}, "on_each_pair's_order": {"agree": 1, "disagree": 0}, "mean_difference": 0.12, "mean_absolute_difference_as_percent_of_the_mean_size": 9.8, "mean_absolute_difference_in_changes_between_members_as_percent_of_their_mean_size": 7.4}}}]}